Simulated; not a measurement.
{"subject": "a clean grain boundary", "material": "Ge (diamond)", "boundary": "Σ25 (430)[001] symmetric tilt boundary", "method": "Plane-wave PAW DFT in our DFT code, at 0 K, without vibrations or spin–orbit coupling. The cell is a periodic bicrystal of 112 atoms, with two equivalent boundaries about 16 Å apart. r²SCAN relaxed its atoms (to 0.01 eV/Å, from a shaken start in place of the program's test for saddles) and its third vector, with the other two held at r²SCAN's bulk lattice. The boundary's energy is the bicrystal's excess over the perfect crystal, on the same k-points in the plane. The work of separation is the energy to part one boundary into two faces in the same repeat, so it has no plastic work and no larger reconstruction. The faces are as the cut leaves them, and may keep part of the boundary. r²SCAN relaxed the faces on a coarser mesh, and their energy is on the bicrystal's. The values in HSE06 and PBEsol are single points on r²SCAN's structures, scaled evenly to each method's own bulk volume. The bicrystal's mesh has 5 k-points (3 in HSE06), a Gaussian smearing of 0.01 eV is extrapolated to none, and the smooth cutoff's middle is 450 eV in r²SCAN, 300 eV in HSE06 and 450 eV in PBEsol. The search for lower electronic states was on for these energies.", "search": "Potentials only proposed the structures. 1,731 trials, many with annealing, varied the grains' slide and the boundary's number of atoms, in repeats of up to 2 coincidence cells. Most ran on Tersoff's and Kumagai's potentials for silicon, scaled to this lattice, and the learned potential PET-MAD ranked the best. The first two searches, which were independent, ended on the same energy. r²SCAN relaxed 2 candidates, and this is the lowest that ended soundly, or the simplest within 0.003 J/m² plus 0.7% of it. The cut is the weakest that the potential found among 85 flat and wavy ones, with the two weakest compared in r²SCAN.", "lab_check": "Our energies of semiconductors' boundaries have no lab check, as we found no usable measurement in Si or Ge.", "our_tests": "These are of samples from all our crystals. Of 62 boundaries searched again, about three times as long and from other seeds, 4 fell by 3 to 5% in energy and no other by over 1%. In 30, grains 1.7 times as thick changed the energy by 1.3% on average (at most 6.5%), and the excess volume by 0.03 Å (10% of its mean). Relaxing 13 again, with no symmetry and the program's own tolerances and test for saddles, left 12 within 0.5%, while one grain of the other transformed. On six, VASP's r²SCAN was within 3% of our DFT code's in the work of separation, and in the energy within 4%, or 0.003 J/m² for a twin of 0.02.", "doubts": ["Its work of separation is an upper bound, as a larger repeat or a further search may find a weaker cut.", "Some of these results are doubtful; see the notes after them."], "geometry": {"relation": "The upper grain is the lower one turned by 180° about the boundary's normal.", "disorientation_deg": 16.3, "lower_grain's_directions": {"x": "[001]", "y": "[3-40]"}, "r²SCAN_lattice_constants_A": [5.677, 5.677, 5.677], "in_series": ["symmetric tilt about [001], at 73.7° (the tilt angle, which is 0° on (100))"]}, "boundary_energy_J_m2": {"r²SCAN": 0.546, "HSE06": 0.541, "PBEsol": 0.458}, "work_of_separation_J_m2": {"r²SCAN": 1.81, "HSE06": 1.76, "PBEsol": 1.66}, "agreement": "The methods agree on the sign of the boundary's energy, and span 16% of r²SCAN's value. The methods agree on the sign of the work of separation, and span 8% of r²SCAN's value.", "r²SCAN_plain_faces": {"about": "r²SCAN relaxed the perfect crystal's slab, 14 Å thick or more and in its smallest repeat, at the flat cut on this plane that the potential found weakest. Where the grains' planes differ, it's the mean of their two slabs. The work to those faces is the work of that cleaving less the boundary's energy.", "work_of_cleaving_the_perfect_crystal_J_m2": 2.37, "work_of_separation_to_those_faces_J_m2": 1.82}, "r²SCAN_form": {"about": "A bond joins atoms within 3.07 Å. An atom is disturbed if its nearest shells, of twelve or more atoms, lie, as a root mean square, over a tenth of the shortest bond from their places in either grain. A hole's radius is the distance from its middle to the nearest nucleus. Counts are for one boundary.", "excess_volume_A3_per_A2": 0.03, "repeat_in_coincidence_cells": 1, "repeat's_area_A2": 80.6, "the_boundary's_plane_is": "no mirror or glide plane", "disturbed_atoms_per_nm2": 26.1, "net_bonds_missing_per_nm2": 0.0, "bonds_cut_in_separation_per_nm2": 9.9, "shortest_distances_A": {"bicrystal": {"Ge–Ge": 2.39}, "bulk": {"Ge–Ge": 2.46}}, "roomiest_hole's_radius_A": {"bicrystal": 2.66, "bulk": 2.46}}, "r²SCAN_sites": {"about": "The 12 most disturbed of the boundary's unlike sites, and then the bulk's.", "columns": ["element", "height_over_the_boundary_A", "in_each_repeat", "bonds", "shortest_bond_A", "mean_bond_A", "voronoi_volume_A3", "bader_charge_e"], "rows": [["Ge", 0.0, 1, 4, 2.42, 2.45, 22.8, -0.01], ["Ge", 0.78, 2, 4, 2.39, 2.42, 21.9, -0.06], ["Ge", 2.0, 2, 4, 2.42, 2.46, 23.2, 0.0], ["Ge", 1.24, 2, 4, 2.48, 2.57, 26.4, 0.03], ["Ge", 0.98, 2, 4, 2.39, 2.4, 21.2, -0.02], ["Ge", 2.64, 2, 4, 2.39, 2.44, 21.6, 0.01], ["Ge", 1.06, 2, 4, 2.47, 2.52, 24.6, 0.01], ["Ge", 1.0, 2, 4, 2.4, 2.43, 22.1, 0.0], ["Ge", 1.03, 2, 4, 2.44, 2.47, 23.0, 0.0], ["Ge", 3.93, 2, 4, 2.48, 2.48, 23.2, 0.02], ["Ge", 3.4, 2, 4, 2.45, 2.5, 23.8, 0.01], ["Ge", 4.54, 2, 4, 2.39, 2.44, 22.3, -0.01], ["Ge", "bulk", null, 4, 2.46, 2.46, 22.9, 0.0]]}, "band_edges_eV": {"about": "The bicrystal's levels are of its sampled k-points alone, which can miss their extremes by tenths of an eV, and a level within about 0.05 eV of an edge can't be told from it. The grains' edges are the perfect crystal's, aligned by the potentials at the atoms in their middles, and where the grains differ, the edge nearer to midgap is taken, and their offset alone narrows the cell's gap. A level beyond its edge, or a gap wider than the crystal's, comes from that sampling or the thin grains, and means only that no level was found in the gap there.", "r²SCAN": {"gap": 0.02, "the_perfect_crystal's_gap": 0.35, "highest_filled_level_over_the_valence_edge": 0.08, "lowest_empty_level_over_the_conduction_edge": -0.26}, "HSE06": {"gap": 0.32, "the_perfect_crystal's_gap": 0.72, "highest_filled_level_over_the_valence_edge": 0.09, "lowest_empty_level_over_the_conduction_edge": -0.31}}, "r²SCAN_other_forms": [{"repeat_in_coincidence_cells": 2, "boundary_energy_J_m2": 0.591, "excess_volume_A3_per_A2": 0.09}], "r²SCAN_structure": {"about": "The relaxed bicrystal, in Cartesian Å. One boundary lies at z = 15.93, and the other at about 0.", "cell": [[5.677, 0.0, 0.0], [2.838, 14.192, 0.0], [0.0, 0.0, 31.854]], "atoms": ["Ge 7.10 8.88 0.00", "Ge 5.18 10.27 0.78", "Ge 6.41 12.30 0.98", "Ge 2.12 0.03 1.00", "Ge 3.58 1.99 1.03", "Ge 2.15 4.01 1.06", "Ge 3.70 5.97 1.24", "Ge 2.36 7.92 2.00", "Ge 3.72 9.87 2.64", "Ge 7.96 11.89 2.81", "Ge 3.60 13.94 2.99", "Ge 5.02 1.75 3.05", "Ge 0.84 3.71 3.18", "Ge 5.06 5.68 3.40", "Ge 6.50 7.62 3.93", "Ge 5.16 9.61 4.54", "Ge 6.51 11.63 4.75", "Ge 5.09 13.64 4.91", "Ge 3.66 1.46 5.08", "Ge 2.22 3.44 5.24", "Ge 3.67 5.41 5.48", "Ge 2.24 7.35 5.95", "Ge 3.66 9.32 6.44", "Ge 2.27 11.34 6.70", "Ge 3.68 13.34 6.89", "Ge 5.09 1.15 7.05", "Ge 0.83 3.15 7.26", "Ge 5.08 5.14 7.51", "Ge 6.50 7.10 7.96", "Ge 5.08 9.05 8.42", "Ge 6.50 11.04 8.67", "Ge 5.09 13.04 8.87", "Ge 3.68 0.85 9.03", "Ge 2.27 2.85 9.22", "Ge 3.66 4.87 9.49", "Ge 2.24 6.84 9.98", "Ge 3.67 8.78 10.45", "Ge 2.22 10.75 10.69", "Ge 3.66 12.73 10.85", "Ge 5.09 0.55 11.01", "Ge 0.84 2.56 11.18", "Ge 5.16 4.59 11.39", "Ge 6.50 6.57 11.99", "Ge 5.06 8.52 12.52", "Ge 6.51 10.48 12.74", "Ge 5.02 12.44 12.88", "Ge 3.60 0.25 12.94", "Ge 2.28 2.30 13.11", "Ge 3.72 4.32 13.29", "Ge 2.36 6.28 13.92", "Ge 3.70 8.22 14.68", "Ge 2.15 10.19 14.87", "Ge 3.58 12.20 14.90", "Ge 7.80 14.16 14.92", "Ge 0.74 1.89 14.95", "Ge 5.18 3.92 15.15", "Ge 1.42 5.31 15.93", "Ge 3.33 3.92 16.70", "Ge 2.10 1.89 16.91", "Ge 6.39 14.16 16.93", "Ge 4.94 12.20 16.95", "Ge 6.36 10.19 16.99", "Ge 4.81 8.22 17.17", "Ge 6.15 6.28 17.93", "Ge 4.80 4.32 18.57", "Ge 0.56 2.30 18.74", "Ge 4.91 0.25 18.92", "Ge 3.50 12.44 18.98", "Ge 7.68 10.48 19.11", "Ge 3.46 8.52 19.33", "Ge 2.01 6.57 19.86", "Ge 3.36 4.59 20.46", "Ge 2.00 2.56 20.68", "Ge 3.42 0.55 20.84", "Ge 4.86 12.73 21.00", "Ge 6.30 10.75 21.17", "Ge 4.84 8.78 21.41", "Ge 6.27 6.84 21.88", "Ge 4.86 4.87 22.36", "Ge 6.24 2.85 22.63", "Ge 4.84 0.85 22.82", "Ge 3.42 13.04 22.98", "Ge 7.69 11.04 23.18", "Ge 3.44 9.05 23.43", "Ge 2.01 7.10 23.89", "Ge 3.44 5.14 24.35", "Ge 2.01 3.15 24.60", "Ge 3.42 1.15 24.80", "Ge 4.84 13.34 24.96", "Ge 6.24 11.34 25.15", "Ge 4.86 9.32 25.42", "Ge 6.27 7.35 25.91", "Ge 4.84 5.41 26.37", "Ge 6.30 3.44 26.61", "Ge 4.86 1.46 26.78", "Ge 3.42 13.64 26.94", "Ge 7.68 11.63 27.10", "Ge 3.36 9.61 27.32", "Ge 2.01 7.62 27.92", "Ge 3.46 5.68 28.45", "Ge 2.00 3.71 28.67", "Ge 3.50 1.75 28.80", "Ge 4.91 13.94 28.87", "Ge 6.24 11.89 29.04", "Ge 4.80 9.87 29.21", "Ge 6.15 7.92 29.85", "Ge 4.81 5.97 30.61", "Ge 6.36 4.01 30.79", "Ge 4.94 1.99 30.83", "Ge 0.71 0.03 30.85", "Ge 7.78 12.30 30.87", "Ge 3.33 10.27 31.08"]}, "notes_on_the_results": {"doubts": ["The grains are distorted even in their middles (an atom's neighbours lie up to 0.16 Å from their places), so the two boundaries interact. ", "Its other forms may differ from it only in their grains' thickness."]}, "run_times": ["search for the boundary's low forms, on Tersoff's potential for silicon (in LAMMPS) and the learned potential PET-MAD: 1,142 s on 16 vCPUs (Intel Xeon).", "search for the boundary's low forms, on Kumagai's potential for silicon (in LAMMPS) and the learned potential PET-MAD: 1,148 s on 16 vCPUs (Intel Xeon).", "r²SCAN relaxation of the bulk, in our DFT code (2 atoms): 6 s on 16 vCPUs (AMD EPYC).", "r²SCAN relaxation of one form of the boundary, with single points of it and of the perfect crystal, in our DFT code, 2 runs (112 to 216 atoms): 129 to 349 s each on 16 vCPUs (AMD EPYC, Intel Xeon).", "r²SCAN single points of the bicrystal and the perfect crystal, in our DFT code (112 atoms): 495 s on 16 vCPUs (Intel Xeon).", "search for the weakest cut, on the learned potential PET-MAD (112 atoms): 71 s on 16 vCPUs (Intel Xeon).", "r²SCAN relaxation and single point of the cleaved cell, in our DFT code, 3 runs (50 to 112 atoms): 221 to 591 s each on 16 vCPUs (AMD EPYC, Intel Xeon).", "HSE06 relaxation of the bulk, in our DFT code (2 atoms): 26 s on 16 vCPUs (AMD EPYC).", "HSE06 single points of the bicrystal and the perfect crystal, in our DFT code (112 atoms): 39 s on one H100.", "HSE06 single point of the cleaved cell, in our DFT code (112 atoms): 34 s on one H100.", "PBEsol relaxation of the bulk, in our DFT code (2 atoms): 5 s on 16 vCPUs (AMD EPYC).", "PBEsol single points of the bicrystal and the perfect crystal, in our DFT code (112 atoms): 217 s on 16 vCPUs (AMD EPYC).", "PBEsol single point of the cleaved cell, in our DFT code (112 atoms): 227 s on 16 vCPUs (AMD EPYC).", "r²SCAN single points of the bicrystal and the perfect crystal, in our DFT code (216 atoms): 1,334 s on 32 vCPUs (Intel Xeon).", "search for the perfect crystal's weakest flat cut, on the learned potential PET-MAD (50 atoms): 37 s on 8 vCPUs (Intel Xeon)."]}